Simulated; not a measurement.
{"formula": "MnPt5Sn", "space_group": "P4/mmm", "property": "magnetocrystalline anisotropy and orbital moments", "method": {"name": "r²SCAN with spin–orbit coupling, in the projected form, by second variation, summed by tetrahedra", "program": "dft", "known_error": "On 20 ferromagnetic metals in our tests, given their measured structures and orders, it had the measured easy direction for 16 and the anisotropy constant within a factor of two for 10, but another order can reverse its sign. r²SCAN has no unique form for spins that can tilt. On 60 random magnets with small cells, in the DFT code but with smearing, older PAW data and coarser k-meshes, the spin–orbit part in its multicollinear form, which we trust less, differed from the projected form's by a median of 21%, and had the other sign for 6. In the projected form, second variation came within 10% of self-consistent runs for 56 of the 58 of those that had both."}, "notes": ["The anisotropy field is 2K/M, the magnetic hardness is √(K/μ₀M²), and the bound on the energy product is for a coercivity as large as that field.", "With so heavy an element, second variation can be a third off a self-consistent result.", "The anisotropy is for 0 K, and includes the dipolar energy. We haven't tested the orbital moments against measurements.", "An element's sites are numbered as they come in the structure.", "The remaining notes are on the crystal's structure and ground state.", "r²SCAN can give a metal moments that are too large, or that the real one lacks, and can choose the wrong order."], "structure": {"cell": {"a": 3.911, "c": 7.707}, "sites": [["Mn", "1a", 0, 0, 0], ["Pt", "1c", 0.5, 0.5, 0], ["Pt", "4i", 0, 0.5, 0.2544], ["Sn", "1d", 0.5, 0.5, 0.5]], "relaxed_in": "r²SCAN", "starting_structure": "a guess, made by putting other elements into a structure that a learned potential had relaxed, and scaling its cell"}, "values": {"anisotropy_constant_MJ_per_m3": 2.44, "anisotropy_energy_meV_per_magnetic_atom": 1.8, "easy_axis": "c", "direction_is_clear_of_the_k_point_error": true, "anisotropy_field_T": 14, "magnetic_hardness_parameter": 4.04, "bound_on_the_energy_product_kJ_per_m3": 37, "spin_magnetisation_T": 0.43, "orbital_moments_μB": {"spins along c": {"Mn": 0.039, "Pt1": -0.006, "Pt2": -0.002, "Sn": -0.005}, "spins along a": {"Mn": 0.024, "Pt1": -0.004, "Pt2": 0.002, "Sn": 0.0}}}, "ground_state": {"method": "r²SCAN", "program": "dft", "energy_above_hull_meV_per_atom": 34, "magnetic_order": "ferromagnetic"}, "notes_on_the_results": {"notes": ["Spin–orbit coupling is added to the collinear state by second variation. In r²SCAN the spin moments within atomic spheres are Mn 4.08, Pt1 0.14, Pt2 0.06 μB.", "The easy axis is c. Spins at right angles to it, along a, cost 1.79 meV per magnetic atom more, so K = 2.44 MJ/m³, to within about 0.16 from the k-points and how they are summed.", "In meV per magnetic atom, the energy along a less that along c is made of +1.61 from spin–orbit coupling in second variation with smearing, +0.24 from removing the smearing and −0.06 from the dipolar fields between the atoms (without a sample's shape). Half the change in each element's spin–orbit energy is Mn +0.00, Pt +1.47, Sn −0.01. That splits what two elements cause together equally between them, and would add up to the first part if second order were exact.", "Orbital moments are means over a site's atoms, projected on orthogonalised (Löwdin) atomic orbitals, in second variation, and positive where parallel to the atom's spin.", "The dipolar part is summed over the spin density of the run without spin–orbit coupling. It leaves out each atom's field on itself, taking an atom to be all the points that lie nearest to it.", "In its projected form, r²SCAN sees the spin density only along the direction that is being tested, so a tilt of the spins away from that direction has no exchange field.", "The finest k-mesh has 11,664 points. The directions' energies are summed on it by tetrahedra, which have no smearing but converge more slowly with the k-mesh. The density, the spin and orbital moments and the elements' shares have a Gaussian smearing of 0.1 eV. The PAW data and the cutoff, of 627 eV, are the defaults of the DFT code."]}, "run_times": {"this_property": ["r²SCAN single point (7 atoms, 432 k-points, spin-polarised): 21 s on 4 vCPUs (Intel Xeon).", "NumPy and SciPy, dipolar sum over the spin density: 3 s on 4 vCPUs (Intel Xeon).", "r²SCAN single point with force-theorem magnetic anisotropy, continued from the converged state, 2 runs (7 atoms, 432 k-points, spin-polarised): 2.6 min (3,456-point k-mesh for the non-self-consistent bands) and 5.8 min (11,664-point k-mesh for the non-self-consistent bands) on 4 vCPUs (Intel Xeon).", "Together these used 35 vCPU-minutes."]}}